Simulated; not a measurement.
{"formula": "SrRhH5", "space_group": "Pbcm", "property": "orbital make-up of the electronic states", "method": {"name": "r²SCAN, with Löwdin's projections of the states", "program": "our DFT code", "known_error": "In our tests on 61 crystals, our DFT code and VASP agreed within 0.05 eV on a centre and 1 point on a share nine times in ten, but another choice of orbitals often changes a share by 10 to 60% of itself, and typically moves a centre by 0.1 eV, or by 0.3 for an early metal's d and 0.7 for a metal's p."}, "notes": ["Our DFT code projects the states on free atoms' orbitals, made orthogonal by Löwdin's method, and our own script averages over energy, so counts and shares are approximate.", "A shell's centre is the mean energy of the middle 80% of its filled states, over all its element's atoms, and its marks are the means around their 10% and 90% points. Its count includes its share of the bonds, so a formally empty shell has one too.", "Energies are from the valence-band top, and states are counted down to −12 eV. A shell may have gaps between its marks, so its centre is a mean and needn't be a level. Weight in a distant band can pull a mark far out, and the centre too.", "The shares of the highest filled and the lowest empty state are means over any states that are degenerate with them. Those within 0.3 eV can differ, since a flatter band nearby can outweigh that state.", "The rest of the states lies in shells that aren't named, such as most elements' outer s, or in no orbital, as between the atoms. Most metals' empty p shells aren't projected on, so their neighbours' counts and shares take in part of that weight.", "The empty d shell of Sr is projected on for the shares, and not for the counts.", "The d shell of Sr is wide enough to take in part of the neighbours' states, so its weight in the filled states can be too high.", "The remaining notes are on the crystal's structure and ground state.", "The gap in r²SCAN is typically 20 to 30% too narrow, by our tests."], "values": {"filled_shells": {"Rh 4d": {"electrons_per_atom": 8.3, "centre_eV": -2.36, "lower_mark_eV": -5.3, "upper_mark_eV": -1.0}, "H 1s": {"electrons_per_atom": 1.3, "centre_eV": -3.65, "lower_mark_eV": -6.0, "upper_mark_eV": -1.4}}, "shares_within_0.3_eV_of_the_valence_band_top_percent": {"H 1s": 57, "Rh 4d": 33, "Sr 4d": 7, "the rest": 3}, "shares_within_0.3_eV_of_the_conduction_band_bottom_percent": {"Rh 4d": 43, "Sr 4d": 33, "H 1s": 20, "the rest": 4}, "shares_of_the_highest_filled_state_percent": {"H 1s": 75, "Rh 4d": 19, "Sr 4d": 3, "the rest": 3}, "shares_of_the_lowest_empty_state_percent": {"Rh 4d": 43, "Sr 4d": 34, "H 1s": 18, "the rest": 5}}, "structure": {"cell": {"a": 4.969, "b": 12.065, "c": 4.709}, "sites": [["Sr", "4d", 0.2351, 0.1164, 0.25], ["Rh", "4d", 0.2504, 0.8406, 0.25], ["H", "4c", 0.8901, 0.25, 0], ["H", "4d", 0.0471, 0.3996, 0.25], ["H", "4d", 0.4313, 0.3036, 0.25], ["H", "8e", 0.3219, 0.5716, 0.5085]], "relaxed_in": "r²SCAN", "starting_structure": "a guess, made by putting other elements into another crystal's structure, and relaxing or resizing it with learned potentials"}, "ground_state": {"method": "r²SCAN", "program": "our DFT code", "energy_above_hull_meV_per_atom": 0, "magnetic_order": "none"}, "run_times": {"this_property": ["Our DFT code, r²SCAN single point with density of states, 2 runs (28 atoms, 90 k-points, 660-point k-mesh for the density of states): 33 to 43 s each on 16 vCPUs (Intel Xeon).", "Of these, the runs added for the analysis of the shells (methods run: r²SCAN) used 8.8 vCPU-minutes.", "Of these, the runs added for the analysis of the band edges (methods run: r²SCAN) used 11 vCPU-minutes.", "A calculation may also rest on runs that weren't added for it."]}}